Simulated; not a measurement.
{"formula": "Ge3O4", "space_group": "P4_2/mbc", "property": "lattice thermal conductivity", "of": {"temperature_K": 300}, "method": {"name": "the phonons' Boltzmann equation with three-phonon, four-phonon and isotope scattering, and wave-like tunnelling between branches, on forces from r²SCAN", "program": "The DFT code, phono3py 4.13 and FourPhonon 1.3, with our own scripts for the force constants", "known_error": "In our test of r²SCAN near 300 K on 44 crystals that are bonded in three dimensions, it lay typically 13% above single crystals' measured values and 50% above polycrystals', and one in ten was off by a factor of 2."}, "notes": ["The conductivity is a mean over directions, for the perfect lattice as it is at 0 K, whether or not that survives to this temperature.", "The force constants were fitted to the forces in 50 randomly displaced supercells, with Born charges found by perturbation theory with r²SCAN.", "The strongest bonds set the cubic forces' share, which says little of a loosely held atom.", "The carriers' medians are weighted by the heat that each mode carries, and that of the free path needn't be the product of the other two. These medians follow whichever modes still carry the heat, so more scattering can raise them.", "The carriers' speed along a direction is only its part that way, and the figures that name no direction are of the mean.", "Branches are counted from the lowest at each wavevector.", "The phonons' mesh has 225 wavevectors, and a listed mode's share of the heat is that of all its equivalent wavevectors together. The modes nearest Γ also stand for the longer waves that the mesh misses, so their shares, and those of the lowest frequencies, depend on the mesh.", "Tunnelling between branches is in the conductivity, and is left out of the shares of the heat and of the medians.", "The grains' walls are taken to scatter every phonon. The values by axis within one grain have the bulk crystal's tunnelling.", "An element's sites are numbered in the order in which the structure lists them.", "Wavevectors q are in the reciprocal axes of the conventional cell.", "The remaining notes are on the crystal's structure and ground state.", "The gap in r²SCAN is typically 20 to 30% too narrow, by our tests."], "caution": "The crystal's structure or ground state is in some doubt; see the notes after the results.", "values": {"conductivity_W_per_m_K": 9.6, "conductivity_by_axis_W_per_m_K": {"a": 7.1, "b": 7.1, "c": 15}, "isotopically_pure_conductivity_W_per_m_K": 9.8, "conductivity_in_100_nm_grains_W_per_m_K": 5.3, "conductivity_by_axis_within_one_100_nm_grain_W_per_m_K": {"a": 3.9, "b": 3.9, "c": 8.2}, "frequency_below_which_heat_is_carried_in_100_nm_grains_cm-1": {"50%": 66, "90%": 276}, "percent_of_heat_by_the_lowest_three_branches_in_100_nm_grains": 59, "lattice_thermal_diffusivity_mm2_per_s": 3.9, "isochoric_heat_capacity_MJ_per_m3_K": 2.46, "heat_carriers": {"median_free_path_nm": 83, "median_speed_km_per_s": 2.9, "median_lifetime_ps": 25, "percent_of_heat_capacity_that_carries_half_the_heat": 0.72}, "heat_carriers_along_the_best_direction": {"median_speed_km_per_s": 2.7, "median_lifetime_ps": 27, "percent_of_heat_capacity_that_carries_half_the_heat": 0.48}, "heat_carriers_along_the_worst_direction": {"median_speed_km_per_s": 2.4, "median_lifetime_ps": 25, "percent_of_heat_capacity_that_carries_half_the_heat": 0.33}, "frequency_below_which_heat_is_carried_cm-1": {"50%": 52, "90%": 174}, "percent_of_heat_by_frequency_cm-1": {"0 to 50": 48, "50 to 100": 37, "100 to 150": 4, "150 to 200": 3, "200 to 250": 2, "250 to 300": 2, "over 300": 5}, "percent_of_heat_by_branch": {"1": 29, "2": 23, "3": 23, "4": 4, "5": 2, "6": 1, "7 to 84": 16}, "modes_that_carry_the_most_heat": [{"branch": 3, "at": "q = (1/5, 0, 1/9)", "equivalent_wavevectors": 8, "frequency_cm-1": 53, "speed_km_per_s": 5.1, "lifetime_ps": 37, "percent_of_heat": 6.9}, {"branch": 3, "at": "q = (0, 0, 1/9)", "equivalent_wavevectors": 2, "frequency_cm-1": 44, "speed_km_per_s": 6.2, "lifetime_ps": 94, "percent_of_heat": 5.8}, {"branch": 3, "at": "q = (1/5, 0, 0)", "equivalent_wavevectors": 4, "frequency_cm-1": 36, "speed_km_per_s": 4.2, "lifetime_ps": 46, "percent_of_heat": 3.7}, {"branch": 1, "at": "q = (1/5, 0, 0)", "equivalent_wavevectors": 4, "frequency_cm-1": 22, "speed_km_per_s": 2.7, "lifetime_ps": 110, "percent_of_heat": 3.4}, {"branch": 1, "at": "q = (1/5, 0, 1/9)", "equivalent_wavevectors": 8, "frequency_cm-1": 32, "speed_km_per_s": 2.9, "lifetime_ps": 53, "percent_of_heat": 3.2}, {"branch": 1, "at": "q = (1/5, 1/5, 1/9)", "equivalent_wavevectors": 8, "frequency_cm-1": 24, "speed_km_per_s": 2.5, "lifetime_ps": 76, "percent_of_heat": 3.2}, {"branch": 2, "at": "q = (1/5, 0, 1/9)", "equivalent_wavevectors": 8, "frequency_cm-1": 34, "speed_km_per_s": 3.1, "lifetime_ps": 46, "percent_of_heat": 3.1}, {"branch": 1, "at": "q = (2/5, 1/5, 1/9)", "equivalent_wavevectors": 16, "frequency_cm-1": 41, "speed_km_per_s": 3.4, "lifetime_ps": 25, "percent_of_heat": 3.0}], "heat_capacity_weighted_anharmonic_linewidth_percent_of_frequency": 1.9, "cubic_forces_at_classical_thermal_displacements_percent_of_harmonic": 14, "four_phonon_percent_of_heat_carrying_phonons_scattering": 5, "tunnelling_percent_of_conductivity": 5}, "structure": {"cell": {"a": 8.042, "c": 5.641}, "sites": [["Ge", "4d", 0, 0.5, 0.25], ["Ge", "8h", 0.1479, 0.1674, 0], ["O", "8g", 0.3318, 0.8318, 0.25], ["O", "8h", 0.1023, 0.6203, 0]], "relaxed_in": "r²SCAN", "starting_structure": "a guess, made by putting other elements into another crystal's structure, and relaxing or resizing it with learned potentials"}, "ground_state": {"method": "r²SCAN", "program": "dft", "energy_above_hull_meV_per_atom": 100, "magnetic_order": "none"}, "notes_on_the_results": {"notes": ["The conductivity would be 5% higher without four-phonon scattering, and 1% lower in the relaxation-time approximation.", "Our own correction for the longest sound waves, which phono3py's mesh samples poorly, gives 15% of the conductivity.", "Tunnelling isn't calculated again for the mean values without four-phonon scattering, with one isotope of each element and in grains, but is held at 0.45 W/(m K).", "By the fitted force constants, the lowest optical mode at Γ is 79 cm⁻¹, moving the atoms mostly along c, with 88% of its kinetic energy on Ge (82% on Ge2) and 12% on O (11% on O1); and the lowest mode of the waves that double the cell, at M, is 32 cm⁻¹, moving the atoms mostly perpendicular to c, with 78% of its kinetic energy on Ge (45% on Ge2 and 33% on Ge1) and 22% on O (12% on O2). Under 40 cm⁻¹ the fit can be off by tens of cm⁻¹, and can hide a weak instability.", "A separate calculation of its harmonic spectrum, by frozen waves, found no imaginary mode at its own wavevectors.", "The remaining notes are on the crystal's structure and ground state.", "Learned potentials relaxed some other structures of this formula and put them higher, and DFT didn't calculate them, so one may still be lower."]}, "run_times": {"this_property": ["Drawing of randomly displaced supercells: 4 s on 4 vCPUs (Intel Xeon).", "r²SCAN single point, 54 runs: from 10 s (84 atoms, 4 k-points) to 83 s (140 atoms, 2×2×2 k-mesh) on 16 vCPUs (AMD EPYC), summing to 21 min.", "r²SCAN DFPT permittivity and Born charges with their ground state (28 atoms, 48 k-points, further k-points of its own for the field's response): 32 s on 16 vCPUs (AMD EPYC).", "phono3py and FourPhonon, phonon Boltzmann transport with three-phonon scattering and randomly sampled four-phonon processes, after a fit of force constants to given forces (28 atoms, 225 three-phonon q-points): 3.4 min on 16 vCPUs (Intel Xeon).", "Together these used 6.8 vCPU-hours."]}}